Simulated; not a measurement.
{"series": "Defects on a site of N in orthorhombic Si2N2O, at the charge +1", "what_changes": "the guest", "about": "These values are gathered from the members' own records, and the series may have further members that aren't given here. A pair of members is compared in the methods that have both. The methods disagree on it if two put it in opposite orders, each by more than any stated margin, and it's otherwise too close to tell if one is within that margin. Signs are counted likewise. A percentage is null where the mean size is within the margin. Agreement between methods doesn't show that they're right.", "quantities": [{"quantity": "the relaxation volume with the Fermi level tied to the conduction band's edge, in Å³", "methods_and_checks": ["Plane-wave PAW DFT, from supercells' stresses, with each method on its own lattice. Against measurements, and as a share of their mean size, HSE06 missed the volumes of 12 dopants in Si, Ge, GaAs and diamond by 20% on average, the pressure shifts of 16 levels in Si, Ge, GaAs and InP by 19%, and the traceless dipoles of 6 defects in Si and diamond by 26%, with every clear sign right. Most of those levels' shifts are largely the band's own. No other host was checked, and so no oxide or nitride."], "members": [{"member": "C on a site of N", "HSE06": 12.0, "DD-r²SCAN": 12.5, "HSEsol": 11.7}, {"member": "O on a site of N", "HSE06": 4.5, "DD-r²SCAN": 5.1, "r²SCAN": 5.3}, {"member": "a vacancy of N", "HSE06": 1.4, "DD-r²SCAN": 2.0, "r²SCAN": 2.2}], "agreement": {"margin": 0.7, "all methods": {"on_each_member's_sign": {"agree": 3, "disagree": 0}, "on_each_pair's_order": {"agree": 3, "disagree": 0}}, "DD-r²SCAN against HSE06": {"on_each_member's_sign": {"agree": 3, "disagree": 0}, "on_each_pair's_order": {"agree": 3, "disagree": 0}, "mean_difference": 0.567, "mean_absolute_difference_as_percent_of_the_mean_size": 9.5, "mean_absolute_difference_in_changes_between_members_as_percent_of_their_mean_size": 0.9}, "r²SCAN against HSE06": {"on_each_member's_sign": {"agree": 2, "disagree": 0}, "on_each_pair's_order": {"agree": 1, "disagree": 0}, "mean_difference": 0.8, "mean_absolute_difference_as_percent_of_the_mean_size": 27.1, "mean_absolute_difference_in_changes_between_members_as_percent_of_their_mean_size": 0.0}}}]}